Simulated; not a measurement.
{"property": "energy of slip along a plane", "host": "ZnS", "host_structure": "zinc-blende", "slip": "slip by 1/2[1 -1 0] on (1 1 1), in the shuffle set", "condition": "10×10²⁰ free holes per cm³", "series": ["The slip by 1/2[1 -1 0] on (1 1 1), in the shuffle set in zinc-blende ZnS, by free carriers"], "definition": "It's the generalised stacking-fault energy: the excess over the perfect crystal, for each unit of area, as the crystal above a plane slips on that below. Its highest value is the unstable fault energy, and isn't a dislocation's Peierls barrier. On the straight path the atoms and the cell relax only along the normal. Its second half mirrors its first. On the free path they also relax sideways, at right angles to the vector. No atom relaxes along the vector, and the plane keeps its smallest cell, so a lower route may exist. The carriers have a uniform background of opposite charge in place of dopants, in the neutral crystal's lattice. The smearing weakens their binding, and a deep level can draw only on the carriers of this short cell.", "method": "r²SCAN, with plane waves and PAW, in a leaning periodic cell of 14 atoms with no vacuum, and one slip plane in its 22 Å. The learned potential PET-MAD mapped 143 shifts, up to 1.3 Å to either side of the straight path, in the unstrained neutral crystal. Its lowest route gave the free path's starts. The plane waves faded out smoothly about a cutoff of 360 eV, with Gaussian smearing of 0.1 eV, and energies are taken to zero width. It was relaxed on 10×10×1 k-points, and its energy is on 21×21×2. The DFT code's search for lower electronic states ran on each final structure, and included magnetic ones. HSE06, PBEsol and LDA repeated the highest points as single points on r²SCAN's structures, at 300, 300 and 300 eV. The structures were scaled by 0.994 for PBEsol and 0.983 for LDA, which brings the pure host to that functional's own volume. HSE06 took the coarser mesh, and its energies add r²SCAN's change from that to the finer one. There is no spin–orbit coupling, and no vibration or temperature. Neighbours are listed out to 2.85 Å, or to 1.22 times the nearest one's distance if that is more.", "known_errors": "The energy of slip hasn't been checked against measurements. Cells half as long again moved six curves' tops by 0.3% on average. A search on a wider grid, with about four times the points, found no lower unbroken path for any of 20 curves drawn at random. The effect of strain or of carriers hasn't been checked against measurements.", "geometry_r2SCAN": {"vector_in_the_printed_cells_ang": [1.906, -3.301, 0.0], "its_length_ang": 3.812, "gap_between_the_atomic_planes_ang": 2.334}, "straight_path": {"highest_energy_mJ_per_m2": {"r2SCAN": 945, "HSE06": 912, "PBEsol": 910, "LDA": 972}, "agreement": "The methods agree on the sign. They span 62, or 7% of their mean size.", "its_share_of_the_vector": 0.5, "steepest_slope_r2SCAN_GPa": 8.4, "curve_r2SCAN": {"share_of_the_vector": [0.071, 0.143, 0.214, 0.286, 0.357, 0.429, 0.5], "energy_mJ_per_m2": [30.7, 121, 271, 475, 700, 879, 945], "restoring_stress_GPa": [2.19, 4.42, 6.61, 8.18, 7.88, 4.7, 0.0], "expansion_along_the_normal_ang": [0.01, 0.0, -0.02, -0.03, -0.01, 0.04, 0.06], "shortest_distance_across_the_plane_ang": ["Zn–S 2.34", "Zn–S 2.36", "Zn–S 2.41", "Zn–S 2.49", "Zn–S 2.63", "Zn–S 2.83", "Zn–S 3.03"]}, "at_the_highest_point_r2SCAN": {"on_the_coarser_mesh_mJ_per_m2": 958, "nearest_inequivalent_atoms": [{"element": "Zn", "height_ang": -4.3, "neighbours_ang": "3 S at 2.326, 1 S at 2.364", "bader_charge_e": 0.97}, {"element": "S", "height_ang": -1.94, "neighbours_ang": "3 Zn at 2.329, 1 Zn at 2.364", "bader_charge_e": -0.92}, {"element": "Zn", "height_ang": -1.18, "neighbours_ang": "3 S at 2.329", "bader_charge_e": 1.01}, {"element": "S", "height_ang": 1.18, "neighbours_ang": "3 Zn at 2.352", "bader_charge_e": -0.97}, {"element": "Zn", "height_ang": 2.01, "neighbours_ang": "1 S at 2.334, 3 S at 2.352", "bader_charge_e": 0.96}, {"element": "S", "height_ang": 4.34, "neighbours_ang": "4 Zn at 2.333", "bader_charge_e": -0.92}], "cell_ang": [[3.812, 0.0, 0.0], [1.906, 3.301, 0.0], [-0.953, -0.55, 21.847]], "atoms_ang": ["S 0.000 0.000 1.138", "Zn 1.906 1.100 1.907", "S 1.906 1.100 4.254", "Zn 3.812 2.201 5.006", "S 3.812 2.201 7.370", "Zn 0.000 0.000 8.131", "S 2.859 1.650 10.486", "Zn 4.764 2.751 11.315", "S 4.764 2.751 13.649", "Zn 0.953 0.550 14.423", "S 0.953 0.550 16.756", "Zn 2.859 1.650 17.538", "S 2.859 1.650 19.870", "Zn 4.764 2.751 20.650"]}}, "free_path": {"highest_energy_mJ_per_m2": {"r2SCAN": 834, "HSE06": 814, "PBEsol": 809, "LDA": 863}, "agreement": "The methods agree on the sign. They span 54, or 7% of their mean size.", "its_share_of_the_vector": 0.5, "curve_r2SCAN": {"share_of_the_vector": [0.071, 0.143, 0.214, 0.286, 0.357, 0.429, 0.5, 0.571, 0.643, 0.714, 0.786, 0.857, 0.929], "energy_mJ_per_m2": [30.7, 119, 263, 449, 642, 785, 834, 785, 642, 449, 263, 119, 30.7], "restoring_stress_GPa": [2.17, 4.31, 6.2, 7.23, 6.49, 3.58, 0.0, -3.58, -6.49, -7.23, -6.2, -4.31, -2.18], "expansion_along_the_normal_ang": [0.01, 0.0, -0.02, -0.05, -0.06, -0.06, -0.06, -0.06, -0.06, -0.05, -0.02, 0.0, 0.01], "move_to_the_side_ang": [-0.03, -0.07, -0.13, -0.24, -0.38, -0.54, -0.65, -0.54, -0.38, -0.24, -0.13, -0.07, -0.03], "shortest_distance_across_the_plane_ang": ["Zn–S 2.34", "Zn–S 2.36", "Zn–S 2.41", "Zn–S 2.48", "Zn–S 2.61", "Zn–S 2.80", "Zn–S 3.00", "Zn–S 2.80", "Zn–S 2.61", "Zn–S 2.48", "Zn–S 2.41", "Zn–S 2.36", "Zn–S 2.34"]}, "at_the_highest_point_r2SCAN": {"on_the_coarser_mesh_mJ_per_m2": 844, "nearest_inequivalent_atoms": [{"element": "Zn", "height_ang": -4.22, "neighbours_ang": "3 S at 2.327, 1 S at 2.357", "bader_charge_e": 0.97}, {"element": "S", "height_ang": -1.86, "neighbours_ang": "1 Zn at 2.301, 2 Zn at 2.336, 1 Zn at 2.357", "bader_charge_e": -0.92}, {"element": "Zn", "height_ang": -1.12, "neighbours_ang": "1 S at 2.301, 2 S at 2.336", "bader_charge_e": 1.02}, {"element": "S", "height_ang": 1.12, "neighbours_ang": "1 Zn at 2.333, 2 Zn at 2.369", "bader_charge_e": -0.99}, {"element": "Zn", "height_ang": 1.96, "neighbours_ang": "2 S at 2.333, 2 S at 2.369", "bader_charge_e": 0.97}, {"element": "S", "height_ang": 4.29, "neighbours_ang": "4 Zn at 2.333", "bader_charge_e": -0.93}], "cell_ang": [[3.812, 0.0, 0.0], [1.906, 3.301, 0.0], [-1.513, -0.873, 21.729]], "atoms_ang": ["S 0.063 0.037 1.205", "Zn 1.969 1.137 1.977", "S 1.972 1.138 4.320", "Zn 3.880 2.240 5.079", "S 3.838 2.216 7.436", "Zn 0.005 0.003 8.183", "S 2.342 1.352 10.417", "Zn 4.225 2.439 11.262", "S 4.271 2.466 13.594", "Zn 0.459 0.265 14.370", "S 0.459 0.265 16.704", "Zn 2.364 1.365 17.486", "S 2.363 1.364 19.818", "Zn 4.269 2.465 20.599"]}}, "perfect_crystal_r2SCAN": {"space_group": "F-43m (216)", "unstrained_cell_to_which_the_indices_refer": {"a_ang": 5.39, "b_ang": 5.39, "c_ang": 5.39, "alpha": 90.0, "beta": 90.0, "gamma": 90.0}, "bulk_modulus_at_fixed_shape_and_sites_GPa": 79, "unstrained_gap_eV": 2.71, "atoms": [{"element": "S", "neighbours_ang": "4 Zn at 2.334", "bader_charge_e": -0.94}, {"element": "Zn", "neighbours_ang": "4 S at 2.334", "bader_charge_e": 0.98}]}, "run_times": ["r²SCAN relaxation of the perfect crystal, in the DFT code (2 atoms): 7 s on 8 vCPUs (AMD EPYC).", "a search of paths of slip on the learned potential PET-MAD (8 atoms): 25 s on 16 vCPUs (AMD EPYC).", "r²SCAN single points of the perfect crystal, in the DFT code (14 atoms): 97 s on 8 vCPUs (Intel Xeon).", "r²SCAN relaxations and single points along a slip, in the DFT code, 3 runs (14 atoms): 98 to 1,127 s each on 16 vCPUs (AMD EPYC, AMD EPYC 9755, Intel Xeon).", "HSE06 single points on r²SCAN's structures, in the DFT code (14 atoms): 219 s on 16 vCPUs (Intel Xeon 6975P-C).", "PBEsol search for the perfect crystal's volume, in the DFT code (2 atoms): 4 s on 8 vCPUs (AMD EPYC).", "PBEsol single points on r²SCAN's structures, in the DFT code (14 atoms): 124 s on 16 vCPUs (Intel Xeon).", "LDA search for the perfect crystal's volume, in the DFT code (2 atoms): 4 s on 8 vCPUs (AMD EPYC).", "LDA single points on r²SCAN's structures, in the DFT code (14 atoms): 92 s on 16 vCPUs (AMD EPYC)."]}